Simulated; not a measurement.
{"property": "structure and energy of a dislocation's core", "host": "ZnS", "host_structure": "zinc-blende", "dislocation": "Frank partial of vacancy type", "burgers_vector": "1/3⟨111⟩, 3.11 Å long", "line": "⟨110⟩", "fault_plane": "{111}", "form": "a bonding that a classical potential proposed", "series": "The Frank partial of vacancy type by host and by form, and the dislocations of ZnS.", "cell": "A periodic cell of 312 atoms, 7.6 Å long along the line, has two straight dislocations of opposite sign, joined by a ribbon of intrinsic stacking fault. Each lies 19 Å from the nearest other, and the cell was strained to cancel its mean stress, except along the line. The two cores are chemically unlike, and can carry opposite charges, which shifts each one's electrostatic potential.", "method": "Plane-wave PAW DFT, at 0 K, with no vibrations or spin–orbit coupling. Every run has a cutoff of 330 eV (the middle of its fade, and below the program's default for many elements) and Gaussian smearing of 0.01 eV. r²SCAN relaxed the structures, at its own lattice. The values in HSE06 and a dielectric-dependent r²SCAN hybrid (18.4% exact exchange, which is 1/ε∞ in r²SCAN) are single points on those. Each supercell's energy follows the DFT code's search for lower electronic states, magnetic ones included. Forces are under 0.005 eV/Å on a 1×1×2 k-mesh that is shifted by a quarter step. The final energies and bands are on Γ-centred meshes, of 1×1×6 in r²SCAN, and 1×1×4 in HSE06 and the dielectric-dependent r²SCAN hybrid.", "search": "Classical potentials, fitted to other crystals of this sort or to this one, relaxed 7346 starts from elasticity, some after heating. DFT relaxed 3 of their low or well-known forms. The learned potential PET-MAD then relaxed 320 random leaps from the lowest, and DFT relaxed 3 of its other forms. Only neutral, stoichiometric cells of this period were tried.", "definition": "Energies are for each Å of one dislocation, as the mean of the two. The excess is over the same atoms in the perfect crystal, and depends on this cell. The core's energy is that less the array's anisotropic elastic energy and the fault's, such that a lone dipole of width d along x has 2 E_core + 2 K ln(d/b) + γd. So it depends on the choice of b as the core's radius. The excess volume is the cell's over the crystal's for the same atoms, at the crystal's length along the line. Forms are compared by the core's energy, with r²SCAN's elastic and fault energies in every method.", "known_errors": "This kind of calculation missed its check against measurements. Only 4 of 11 HSE06 level depths were within a factor of 1.5 (median error 61%), and those of partials in CdTe, ZnSe and GaN, which charge each other in these cells, were 680–850% too deep. r²SCAN matched 9 of 11 imaged forms, no better than guessing, missing AlN's edge and GaN's mixed core. Two spacings in CdTe were 1% and 11% too wide. Energies and bond lengths are unchecked. For the lowest forms of 12 partials and Lomer dislocations, a cell with 1.8 times the atoms changed the core's energy by 0.005 eV/Å (2%) on average, and the array's HSE06 gap by 0.05 eV (5%). Split and metallic cores can change several times as much. In 19 random cases, twice as many leaps from another seed found a lower form twice, by up to 0.015 eV/Å (4%), and once missed the first search's, by 0.07 eV/Å (12%). In 58 tests of r²SCAN, PBEsol and RPBE on small cells, these settings gave forces within 0.5% of those at 600 eV with the default cores.", "excess_energy_eV_per_ang": {"r²SCAN": 1.043, "HSE06": 1.031, "dielectric-dependent r²SCAN hybrid": 1.077}, "agreement": "They span 0.046 eV/Å, or 4% of their mean size.", "in_r²SCAN": {"core_energy_eV_per_ang": 0.894, "elastic_energy_eV_per_ang": 0.141, "prefactor_K_eV_per_ang": 0.26, "fault_energy_mJ_per_m2": 12, "excess_volume_ang3_per_ang": 0.8, "crystal": {"lattice_ang": {"a": 5.39}, "stiffness_GPa": {"C11": 107, "C12": 64, "C44": 50}}}, "forms": {"energy_over_r²SCAN's_lowest_form_eV_per_ang": {"a bonding that a classical potential proposed": {"r²SCAN": 0.0, "HSE06": 0.0, "dielectric-dependent r²SCAN hybrid": 0.0}, "another bonding, which relaxed from the start '5/7 ring, with every atom fourfold' (rings as seen along the line)": {"r²SCAN": 0.012, "HSE06": 0.011, "dielectric-dependent r²SCAN hybrid": 0.012}}, "agreement": "No method puts another form more than 0.005 eV/Å below r²SCAN's lowest.", "caution": "Some of these results are doubtful; see the notes after them.", "notes_on_the_results": {"caution": ["The forms' two cores ended from 21 to 24 Å apart along x. The elastic term makes up for that only roughly: one 60° core of Si differed by 0.06 eV/Å (18%) between 17 and 21 Å."]}}, "Kohn_Sham_levels": {"about": "In eV above the perfect crystal's valence edge, as the potential at the atoms farthest from the cores places it, and at the mesh's k-points. They include the shifts from the array's strain and its fault. Where has_gap is false, bands overlap or are partly filled. bands has up to four filled and four empty ones that reach into the gap (in a magnetic cell each is one spin's), each as its lowest and highest level, its filling, and at its end nearest mid-gap its shares within 2.3 bonds of the Zn core and the S core (where an even spread gives 0.11).", "r²SCAN": {"crystal's_gap": 2.71, "highest_filled_level": 0.71, "lowest_empty_level": 2.47, "has_gap": true}, "HSE06": {"crystal's_gap": 3.38, "highest_filled_level": 0.96, "lowest_empty_level": 3.12, "has_gap": true, "bands": [[0.17, 0.32, 1.0, 0.91, 0.0], [0.35, 0.46, 1.0, 0.0, 0.95], [0.4, 0.46, 1.0, 0.0, 0.95], [0.78, 0.96, 1.0, 0.95, 0.0], [3.12, 4.14, 0.0, 0.56, 0.04]]}, "dielectric-dependent r²SCAN hybrid": {"crystal's_gap": 3.95, "highest_filled_level": 0.93, "lowest_empty_level": 3.65, "has_gap": true}}, "structure_in_r²SCAN": {"about": "z is along the line, and y normal to {111}. The atoms nearest to a core are given as element, x, y and z in Å from its middle, and Löwdin charge in e (less the cell's mean). Atoms count as bonded within 1.2 times the crystal's bond, and like ones that share no unlike neighbour within 1.22 times their covalent radii's sum and 1.4 bonds (1.5 if both lack a neighbour). A core is named after the element of most of its oddly bonded atoms.", "cell_ang": [[21.06, -20.14, -1.81], [18.8, 20.14, 1.74], [0.0, 0.0, 7.62]], "Zn core": {"period_ang": 7.62, "in_7.62_ang_of_line": {"rings_of_3_4_5_or_7_atoms": {"5": 3, "7": 5}, "atoms_without_their_four_usual_neighbours": {"Zn bonded to 2 S and 1 Zn": 2, "Zn bonded to 2 S and 2 Zn": 2}}, "shortest_and_longest_bonds_ang": {"Zn–S": [2.27, 2.48], "Zn–Zn": [2.37, 2.55]}, "least_and_greatest_bond_angle_deg": [71, 152], "least_and_greatest_Voronoi_volume_percent_over_the_crystal's": [-8.2, 9.4], "electron's_potential_energy_around_it_over_the_far_atoms'_eV": -0.01, "atoms": ["Zn -0.51 -0.54 5.68 0.70", "Zn -0.46 -0.66 1.33 0.81", "Zn -1.25 1.07 7.25 0.78", "S 1.14 -1.24 4.01 -1.22", "Zn -1.28 1.12 2.68 0.75", "S 1.43 -1.43 0.20 -1.22", "Zn 2.30 -0.23 5.87 1.17", "Zn 2.31 -0.22 2.11 1.17", "S -2.09 -2.28 1.80 -1.24", "S -2.12 -2.27 5.65 -1.25", "S 2.25 2.24 1.95 -1.18", "S 2.24 2.25 5.77 -1.17", "S -1.04 3.18 3.70 -1.21", "S -3.33 0.58 3.71 -1.24", "S -1.07 3.31 7.54 -1.22", "S -3.51 0.59 7.56 -1.25", "Zn 1.28 3.32 3.85 1.19", "Zn 1.26 3.33 0.03 1.19", "Zn -3.25 -1.70 3.71 1.21", "Zn -3.32 -1.70 7.54 1.20", "Zn 1.17 -3.70 3.92 1.19", "Zn 1.24 -3.84 0.11 1.20"]}, "S core": {"period_ang": 3.81, "in_7.62_ang_of_line": {"rings_of_3_4_5_or_7_atoms": {"5": 2, "7": 6}, "atoms_without_their_four_usual_neighbours": {"S bonded to 1 S and 2 Zn": 4}}, "shortest_and_longest_bonds_ang": {"Zn–S": [2.27, 2.47], "S–S": [2.07, 2.07]}, "least_and_greatest_bond_angle_deg": [88, 126], "least_and_greatest_Voronoi_volume_percent_over_the_crystal's": [-8.4, 9.5], "electron's_potential_energy_around_it_over_the_far_atoms'_eV": 0.02, "atoms": ["S -0.09 0.50 0.93 -0.62", "S -0.09 0.50 4.74 -0.62", "S 0.67 -1.04 7.39 -0.61", "S 0.67 -1.04 3.58 -0.61", "Zn -2.14 1.08 3.87 1.18", "Zn -2.14 1.08 0.06 1.18", "Zn 1.64 1.99 1.48 1.20", "Zn 1.65 2.00 5.29 1.20", "Zn 2.93 -0.67 7.45 1.21", "Zn 2.93 -0.67 3.64 1.21", "S -3.17 0.05 5.87 -1.17", "S -3.17 0.05 2.06 -1.17", "Zn 0.34 -3.20 4.24 1.19", "Zn 0.34 -3.20 0.43 1.19", "S 2.86 1.58 7.22 -1.22", "S 2.87 1.58 3.41 -1.22", "Zn -3.01 -2.40 5.94 1.19", "Zn -3.01 -2.40 2.13 1.19", "S -1.98 -3.41 4.05 -1.19", "S -1.98 -3.41 0.24 -1.19", "S -1.96 3.50 7.58 -1.19", "S -1.96 3.50 3.77 -1.19", "S 3.91 -1.46 5.56 -1.20", "S 3.91 -1.45 1.74 -1.20", "S 1.44 -4.07 2.26 -1.19", "S 1.44 -4.08 6.07 -1.19"]}}, "run_times": ["r²SCAN relaxations of a clean dipole's atoms and cell, in the DFT code, 6 runs (308 to 312 atoms): 867 to 2,387 s each on 16 vCPUs (AMD EPYC).", "r²SCAN single point of a clean dipole, with a search for lower electronic states, in the DFT code (312 atoms): 30 s on one H200.", "HSE06 single point of a clean dipole, with a search for lower electronic states, in the DFT code (312 atoms): 50 s on one H200.", "dielectric-dependent r²SCAN hybrid single point of a clean dipole, with a search for lower electronic states, in the DFT code (312 atoms): 70 s on one H200.", "r²SCAN relaxations of the stacking fault alone, in the DFT code (12 atoms): 55 s on 8 vCPUs (AMD EPYC).", "a search for other forms of the cores, with the learned potential PET-MAD, 2 runs (308 to 312 atoms): 587 to 790 s each on 16 vCPUs (AMD EPYC).", "r²SCAN single point of the perfect supercell, with a search for lower electronic states, in the DFT code (336 atoms): 23 s on one H200.", "HSE06 single point of the perfect supercell, with a search for lower electronic states, in the DFT code (336 atoms): 43 s on one H200.", "dielectric-dependent r²SCAN hybrid single point of the perfect supercell, with a search for lower electronic states, in the DFT code (336 atoms): 67 s on one H200."]}